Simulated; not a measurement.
{"property": "nucleation of a metal on a surface: a small cluster, flat against heaped", "metal": "Cu", "atoms": 4, "substrate": "bare β-Mo₂N(001)", "series": ["Cu clusters on bare β-Mo₂N(001), by the number of atoms", "Clusters of 4 atoms on bare β-Mo₂N(001), by the metal", "Clusters of 4 Cu atoms, by the substrate"], "slab": "The slab was cut from the bulk crystal, with 4 atomic layers. The lowest 2 are held at the bulk's places. Its cell has 96 atoms. In r²SCAN+rVV10 this slab is slightly lower with weak magnetic moments, which may be an artefact of the functional.", "method": "Plane-wave PAW DFT, with a dipole correction, a 3×3 k-mesh and 0.15 eV of Gaussian smearing, from which the energies are extrapolated to none. PBEsol (cutoff 510 eV) chose the structures. r²SCAN+rVV10 (510 eV) and RPBE (510 eV) relaxed those again wherever they give a value, with no wider search. All are on r²SCAN+rVV10's lattice. In the DFT code each final energy had a search for lower electronic states with collinear spins, which doesn't try every magnetic order. There is no spin–orbit, zero-point or thermal term, and no vibrations were calculated. The free atom is in each method's lowest state, which needn't be the real atom's.", "search": "The learned potentials PET-MAD-S v1.6.0 and PET-OMat-S v1.0.0 (with D3) and a third one relaxed 450 random, grown and altered starts, and any that split or came within 4.3 Å of its periodic image was dropped. PBEsol at 450 eV on a 2×2 k-mesh shifted off Γ began to relax 18 of their low structures, and went on with 7, of which 3 had the full settings. A potential also chose some of the relaxations' steps, but every structure here ends on DFT's own forces (at most 0.06 eV/Å, or 0.08 in the other relaxed methods).", "definitions": "A cluster is heaped if an atom sits on top of others, or stands over 1.2 Å above one and clearly further from the slab, so an upright one counts. Any other is called flat, and can be tilted, puckered or even three-dimensional. Either may be a saddle. One under which a bond of the slab has parted counts apart, as reacted. Reactions, alloying and defects weren't searched for. But for their difference, the energies are of the lower of flat and heaped, and a positive binding is a gain.", "known_errors": "This method missed our own marks against measurements. In r²SCAN+rVV10, dimers' binding on metals had a median error of 47% (0.09 eV; always guessing the measured median gives 34%), too strong in 6 of 14, with the right sign in 10 of 11 changes over 0.1 eV. Lone atoms' binding, nearly all on metals, had a median error of 26% (0.53 eV; always guessing the measured median gives 15%), too strong in 21 of 26, with the right sign in 48 of 62 changes over 0.1 eV. Whether the flat cluster of six is the lower gave the observed wetting in 50 of 59 pairs, and wrongly said 'wets' in 9 and 'does not wet' in 0, while guessing that metals alone are wetted gets 50. No nitride, silica or passivated face was among these. A search of twice the effort from another seed, on 25 random pairs of this sort, ended over 0.1 eV lower for 8 of 129 structures and as much higher for 1 (by at most 1.2 eV, or 11% of that one's binding against free atoms). It found 6 forms that the first hadn't, and missed 3. With a denser mesh (and a metal one layer thicker) or a wider sheet, the binding per atom of 12 clusters of four against free atoms moved by at most 0.09 eV (2%). Heaped less flat moved by at most 0.11 eV (10% of its mean size), but for one case whose new search missed the lowest heap, by 2.0 eV.", "doubts": ["Some of these results are doubtful; see the notes after them."], "energies_eV": {"heaped less flat, for the whole cluster (positive if flat is lower)": {"PBEsol": 1.65, "r²SCAN+rVV10": 1.59, "RPBE": 1.36}, "binding per atom, against lone adatoms": {"PBEsol": 0.05, "r²SCAN+rVV10": 0.12, "RPBE": 0.07}, "binding of the last atom, against a lone adatom": {"PBEsol": 0.22, "r²SCAN+rVV10": 0.32, "RPBE": 0.27}, "energy per atom over the bulk metal": {"PBEsol": 0.4, "r²SCAN+rVV10": 0.48, "RPBE": 0.34}, "binding per atom, against free atoms": {"PBEsol": 3.68, "r²SCAN+rVV10": 3.66, "RPBE": 2.7}, "binding against two clusters, of 2 and 2 atoms": {"PBEsol": 1.26, "r²SCAN+rVV10": 1.27}}, "agreement_on_the_sign": {"heaped less flat, for the whole cluster (positive if flat is lower)": "all 3 methods agree", "binding per atom, against lone adatoms": "all 3 methods agree"}, "changes_of_form": ["Of the heaped structures that PBEsol followed, 3 became flat. So the one that is given may be barely stable, or a saddle."], "structures_in_PBEsol": {"surface_cell_ang": [[12.01, 0.0], [0.0, 12.01]], "flat": {"shape": "planar", "raised_atoms": 0, "distances_between_neighbours_ang": [2.48, 2.74, 2.91], "each_atom's_nearest_in_the_slab_ang": ["Mo 2.52, Mo 2.57, Mo 2.73, Mo 2.80", "N 1.97", "Mo 2.56, Mo 2.59, Mo 2.66, Mo 2.72", "Mo 2.52, Mo 2.57, Mo 2.72, Mo 2.76"], "heights_over_the_clean_slab's_highest_atom_but_H_ang": [1.29, 1.6, 1.27, 1.27], "largest_move_of_a_slab_atom_but_H_ang": 0.32, "bader_charge_e": -0.74, "atoms'_Hirshfeld_moments_muB": [0.0, 0.0, 0.0, 0.0], "moment_of_the_cell_muB": 0.0, "work_function_eV": 4.25, "binding_within_the_cluster_lifted_off_and_frozen_eV": 4.15, "binding_of_that_frozen_cluster_to_the_slab_eV": 10.58, "distance_to_its_periodic_image_ang": 6.5, "atoms_from_its_middle_ang": ["Cu 2.75 0.78 -0.07", "Cu 0.05 0.42 0.24", "Cu 0.02 -2.04 -0.09", "Cu -2.81 0.84 -0.09"], "nearest_slab_atoms_ang": ["N -0.03 0.88 -1.67", "Mo 1.50 -0.68 -1.71", "Mo -1.58 -0.74 -1.61", "Mo 1.52 2.41 -1.62", "Mo -1.52 2.35 -1.72", "Mo 1.46 -3.66 -1.63", "Mo -4.50 2.32 -1.62", "Mo -1.48 -3.66 -1.69", "Mo 4.46 -0.65 -1.63", "Mo -4.50 -0.64 -1.68", "Mo 4.46 2.30 -1.68", "N 3.04 -2.23 -1.41", "N -3.04 3.88 -1.38", "N -3.06 -2.23 -1.39", "Mo -3.04 0.82 -3.42", "Mo -0.04 -2.20 -3.44", "Mo 3.01 0.86 -3.43", "N 3.01 3.89 -1.35"]}, "heaped": {"shape": "three-dimensional", "raised_atoms": 1, "distances_between_neighbours_ang": [2.32, 2.32, 2.37, 2.41, 2.41, 2.61], "each_atom's_nearest_in_the_slab_ang": ["Mo 2.55, Mo 2.63, Mo 2.63, Mo 2.93", "N 1.93", "N 1.93", "Mo 4.07"], "heights_over_the_clean_slab's_highest_atom_but_H_ang": [1.31, 1.7, 1.7, 3.41], "largest_move_of_a_slab_atom_but_H_ang": 0.11, "bader_charge_e": -0.05, "atoms'_Hirshfeld_moments_muB": [0.0, 0.0, 0.0, 0.0], "moment_of_the_cell_muB": 0.0, "work_function_eV": 3.96, "binding_within_the_cluster_lifted_off_and_frozen_eV": 6.23, "binding_of_that_frozen_cluster_to_the_slab_eV": 6.85, "distance_to_its_periodic_image_ang": 9.7, "atoms_from_its_middle_ang": ["Cu -0.90 -0.90 -0.72", "Cu -0.41 1.43 -0.33", "Cu 1.43 -0.41 -0.33", "Cu -0.12 -0.12 1.38"], "nearest_slab_atoms_ang": ["N 2.29 -0.85 -2.00", "N -0.85 2.29 -2.00", "Mo -2.28 -2.28 -2.36", "Mo 0.74 0.74 -2.50", "Mo -2.34 0.67 -2.27", "Mo 0.67 -2.34 -2.27", "Mo 0.72 3.71 -2.31", "Mo 3.71 0.72 -2.31", "N -3.86 -0.81 -2.06", "N -0.81 -3.86 -2.06", "Mo -0.83 -0.83 -4.08"]}}, "lone_adatom": {"binding_against_the_free_atom_eV": {"PBEsol": 3.63, "r²SCAN+rVV10": 3.54, "RPBE": 2.63}, "in_PBEsol": {"each_atom's_nearest_in_the_slab_ang": ["Mo 2.59, Mo 2.59, Mo 2.61, Mo 2.61"], "heights_over_the_clean_slab's_highest_atom_but_H_ang": [1.19], "largest_move_of_a_slab_atom_but_H_ang": 0.05, "bader_charge_e": -0.31, "atoms'_Hirshfeld_moments_muB": [0.0], "moment_of_the_cell_muB": 0.0, "work_function_eV": 4.04}}, "free_atom's_unpaired_electrons": {"PBEsol": 1.0, "r²SCAN+rVV10": 1.0, "RPBE": 1.0}, "bulk_metal_cohesive_energy_eV": {"PBEsol": 4.08, "r²SCAN+rVV10": 4.14, "RPBE": 3.04}, "clean_slab_in_PBEsol": {"work_function_eV": 3.91}, "other_runs": "Those of the lone adatom, the clean slab and the other references are in this pair's record of two atoms, and each smaller cluster's in its own.", "notes_on_the_results": {"doubts": ["The clean slab is magnetic in r²SCAN+rVV10, which may be an artefact, and the energies there include whatever of that magnetism the metal quenches."]}, "run_times": ["relaxations with a learned potential, and not DFT, 4 runs (100 atoms): 1 to 17 s each on one shared H100.", "search for a cluster's structures on the learned potential PET-MAD-S v1.6.0 (100 atoms): 943 s on 8 vCPUs (AMD EPYC).", "search for a cluster's structures on the learned potential PET-OMat-S v1.0.0 (100 atoms): 452 s on 8 vCPUs (AMD EPYC).", "PBEsol points of a first look at a cluster, in the DFT code, 6 runs (100 atoms): 84 to 160 s each on 8 vCPUs (AMD EPYC, Intel Xeon).", "PBEsol points of a first look at a cluster (first steps chosen on PET-MAD-S v1.6.0, corrected to them), in the DFT code, 5 runs (100 atoms): 86 to 213 s each on 8 vCPUs (AMD EPYC, Intel Xeon).", "PBEsol points of a first look at a cluster (first steps chosen on PET-OMat-S v1.0.0, corrected to them), in the DFT code, 7 runs (100 atoms): 81 to 268 s each on 8 vCPUs (AMD EPYC, Intel Xeon).", "PBEsol points that relax a cluster (first steps chosen on PET-MAD-S v1.6.0, corrected to them), in the DFT code, 4 runs (100 atoms): 119 to 532 s each on 8 vCPUs (AMD EPYC, Intel Xeon).", "PBEsol points that relax a cluster, in the DFT code (100 atoms): 84 s on 8 vCPUs (AMD EPYC).", "PBEsol points that relax a cluster (first steps chosen on PET-OMat-S v1.0.0, corrected to them), in the DFT code, 2 runs (100 atoms): 126 to 354 s each on 8 vCPUs (AMD EPYC).", "PBEsol points that relax a cluster, with the search for lower states (first steps chosen on PET-MAD-S v1.6.0, corrected to them), in the DFT code (100 atoms): 535 s on 32 vCPUs (Intel Xeon).", "PBEsol points that relax a cluster, with the search for lower states, in the DFT code (100 atoms): 291 s on 32 vCPUs (AMD EPYC).", "PBEsol points that relax a cluster, with the search for lower states (first steps chosen on PET-OMat-S v1.0.0, corrected to them), in the DFT code (100 atoms): 466 s on 32 vCPUs (AMD EPYC).", "r²SCAN+rVV10 points that relax a cluster, with the search for lower states (first steps chosen on PET-MAD-S v1.6.0, corrected to them), in the DFT code (100 atoms): 805 s on 32 vCPUs (AMD EPYC).", "RPBE points that relax a cluster, with the search for lower states (first steps chosen on PET-MAD-S v1.6.0, corrected to them), in the DFT code (100 atoms): 580 s on 32 vCPUs (Intel Xeon).", "PBEsol single points of a cluster lifted off its slab, with the search for lower states, in the DFT code, 2 runs (4 atoms): 24 to 103 s each on 8 vCPUs (AMD EPYC, Intel Xeon).", "r²SCAN+rVV10 points that relax a cluster, with the search for lower states (first steps chosen on PET-OMat-S v1.0.0, corrected to them), in the DFT code (100 atoms): 1,332 s on 32 vCPUs (Intel Xeon).", "RPBE points that relax a cluster, with the search for lower states (first steps chosen on PET-OMat-S v1.0.0, corrected to them), in the DFT code (100 atoms): 353 s on 32 vCPUs (AMD EPYC)."]}